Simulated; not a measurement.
{"formula": "Ba3CrN4", "space_group": "Pbca", "property": "effective masses", "method": {"name": "r²SCAN without spin–orbit coupling or phonons, as the bare bands' conductivity masses, averaged over each edge's carriers at 300 K", "program": "The DFT code and BoltzTraP2 26.3.1"}, "notes": ["A carrier's mass is the harmonic mean over directions.", "The distance to the next band is the least at one k-point, among the states within 0.1 eV of the edge.", "The remaining notes are on the crystal's structure and ground state.", "The gap in r²SCAN is typically 20 to 30% too narrow, by our tests."], "caution": "Some of these results are doubtful; see the notes after them.", "structure": {"cell": {"a": 10.211, "b": 11.785, "c": 10.571}, "sites": [["Ba", "8c", 0.0321, 0.1065, 0.128], ["Ba", "8c", 0.1217, 0.6446, 0.0283], ["Ba", "8c", 0.1983, 0.1182, 0.7265], ["Cr", "8c", 0.2007, 0.113, 0.405], ["N", "8c", 0.0812, 0.0182, 0.3517], ["N", "8c", 0.1279, 0.2179, 0.4942], ["N", "8c", 0.1919, 0.5398, 0.5036], ["N", "8c", 0.2132, 0.6702, 0.2773]], "relaxed_in": "r²SCAN", "starting_structure": "a guess, made by putting other elements into another crystal's structure, and relaxing or resizing it with learned potentials"}, "values": {"electron_mass_mₑ": 1.1, "electron_masses_by_direction_mₑ": {"along a": 0.77, "along c": 0.91, "along b": 3.8}, "electron_density_of_states_mass_mₑ": 1.5, "effective_density_of_conduction_states_at_300_K_per_cm3": 4.6e+19, "conduction_bottom_at": "Γ", "distance_to_the_next_conduction_band_eV": 0.0, "hole_mass_mₑ": 11, "hole_masses_by_direction_mₑ": {"along b": 7.3, "along c": 12, "along a": 21}, "hole_density_of_states_mass_mₑ": 13, "effective_density_of_valence_states_at_300_K_per_cm3": 1.1e+21, "valence_top_at": "Γ", "distance_to_the_next_valence_band_eV": 0.0}, "ground_state": {"method": "r²SCAN", "program": "dft", "energy_above_hull_meV_per_atom": 0, "magnetic_order": "none"}, "notes_on_the_results": {"notes": ["The remaining notes are on the crystal's structure and ground state.", "Learned potentials relaxed some other structures of this formula and put them higher, and DFT didn't calculate them, so one may still be lower."], "on_the_method": {"known_error": "We have no test on bands as narrow as its holes', whose masses depend strongly on the functional, and whose real carriers often hop as small polarons."}}, "run_times": {"this_property": ["r²SCAN single point with band energies, 7 runs (64 atoms, 8 k-points): from 11 s (bands at 2 k-points) to 16 min (bands at 320 k-points) on 16 vCPUs (Intel Xeon), summing to 38 min.", "BoltzTraP2, band interpolation and Boltzmann transport (64 atoms, 24 bands, 357 irreducible k-points): 9 s on 4 vCPUs (AMD EPYC).", "Together these used 10 vCPU-hours."]}}